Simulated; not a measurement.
{"material": "I-4 Ni₃P(110) on F-43m GaP(110)", "family": "metals on semiconductors and insulators", "design": {"substrate": "GaP", "film": "Ni3P", "fit": 1}, "method": "One abrupt interface between two stoichiometric slabs in vacuum, at 0 K, with the film strained to the substrate. Indices are on the axes of each space group's standard setting. Each crystal was relaxed beforehand in r²SCAN+rVV10 in VASP. The learned potential PET-MAD ranked its faces and endings, and with D3 chose the arrangement, and but for magnetic metals and some other magnets set the film's thinning and inner displacements and each slab's far face, which DFT holds as they are. r²SCAN+rVV10 in our DFT code (PAW, 480 eV, dipole correction) relaxed up to 6 Å on each side of the interface, and the same atoms of each slab alone, for up to three pairs of endings. The values are those of the pair with the highest work of separation less the cost of its two cuts, which is the potential's less what the bare slabs gain in DFT. Band edges are those of the unstrained bulk crystals in HSE06, plus any spin–orbit shift from r²SCAN in VASP, lined up by the atoms' potentials in each slab's middle, and followed to the interface along any field there.", "check_against_measurements": {"summary": "The barriers were compared with published measurements on 249 pairs, whatever face was measured and with a pair's two barriers related by its measured gap, and were 0.45 eV off for electrons and 0.53 for holes (root mean square), with the largest misses on wide gaps. Their differences between two substrates under one metal beat predicting none, though for electrons only narrowly without the gaps of over 5 eV, but those between two metals on one substrate didn't: they were 0.44 eV off against 0.38, though 70% of those measured at 0.2 eV or more had the right sign. The works were compared with those of 62 pairs, mostly from liquid drops on ceramics or glass and then raised by 28% (the median by which the solid metals' calculated surface energies exceed their liquids' measured surface tensions), and were 0.76 J/m² too high on average, most of all on nitrides, SiC and diamond, and their differences were worse than predicting none (1.04 against 0.54 J/m²). The dipole is unchecked. Where two metals' barriers were calculated to differ by 0.65 eV or more, the measured difference was typically a third of that, so a ranking of metals is the calculation's, and may not hold in real contacts. The 25 electron barriers that were calculated at 0.6 eV or less, with 1.5 eV or more for holes, were 0.5 eV too low on average. About a fifth of the library was added after this comparison: most of its magnets, ordered alloys and semimetals, every crystal of over 24 atoms, and those with Pr, Nd or a noble gas. Eleven electron barriers with those metals, seven of them Cr's, were then 0.77 eV off, or 0.43 without Cr on BN, which was 2.2 eV too low. Three more were stopped unfinished.", "properties": {"electron barrier": {"bar": "missed, with an error in a change of substrate of 0.63 eV, against a bar of 0.40 and 1.31 for predicting no change", "least_change_taken_as_resolved": "0.65 eV"}, "hole barrier": {"bar": "missed, with an error in a change of substrate of 0.80 eV, against a bar of 0.40 and 1.71 for predicting no change", "least_change_taken_as_resolved": "0.8 eV"}}, "failed": {"a barrier's change between two metals on one substrate": "an error of 0.44 eV, against a bar of 0.40 and 0.38 for predicting no change", "work of separation": "an error in a change of 1.04 J/m², against a bar of 0.45 and 0.54 for predicting no change"}}, "known_limit": "Against measurements of liquid metals on crystals with a gap, this method's works of separation did worse than predicting no change. They are those of ideal, clean faces, and can be many times the measured ones, above all on diamond, SiC and nitrides. Our DFT code often warns that a k-mesh, which is shifted off Γ, lacks the crystal's symmetry. For 107 bulk crystals with that warning, the HSE06 gaps were within 0.1 eV of VASP's. Its effect on the slabs is untested.", "warnings": ["Nothing tests how far the two crystals would react in time, or whether this interface could be grown. Other faces, endings or oxygen contents can give very different values."], "substrate": {"formula": "GaP", "space_group": "F-43m", "lattice_lengths_A": [5.434, 5.434, 5.434], "face": "(110)", "cells_in_the_ending": 1, "outer_planes_before_relaxing": "GaP, GaP at 1.9 Å", "on_the_relaxed_bare_face": "each element's outermost atom lies at a depth of 0.0 Å for P and 0.6 Å for Ga", "hse06_gap_eV": 2.21, "r2scan_rvv10_gap_without_spin_orbit_coupling_eV": 1.79, "spin_orbit_coupling_included": true, "bare_ionisation_energy_eV": 5.75, "bare_electron_affinity_eV": 3.53}, "film": {"formula": "Ni3P", "space_group": "I-4", "lattice_lengths_A": [8.844, 8.844, 4.317], "face": "(110)", "cells_in_the_ending": 1, "outer_planes_before_relaxing": "Ni₂, NiP at 0.4 Å, P at 1.0 Å, Ni at 1.3 Å", "on_the_relaxed_bare_face": "each element's outermost atom lies at a depth of 0.0 Å for Ni and 0.1 Å for P", "note": "The lattice lengths are the unstrained crystal's, and the bare levels the strained film's.", "bare_work_function_eV": 4.89}, "fit": "3 cells of Ni₃P(110) on 4 of GaP(110), with [1-11] along [1-1-2], in 83.5 Å² and 176 atoms; the film is strained by +2.8% and +0.3% in the plane and −1.3% along its normal", "values": {"electron_barrier_eV": 1.3, "hole_barrier_eV": 0.92, "work_of_separation_J_per_m2": 1.52, "shortest_distance_across_A": 2.16, "interface_dipole_eV": 0.06}, "standard_errors": {}, "definitions": {"electron_barrier_eV": "The substrate's conduction edge less the Fermi level.", "hole_barrier_eV": "The Fermi level less the substrate's valence edge.", "work_of_separation_J_per_m2": "The energy to part the interface into two relaxed slabs, with the film still strained.", "shortest_distance_across_A": "The shortest distance between an atom of the substrate and one of the film.", "interface_dipole_eV": "How far joining raises the film's levels against the substrate's, from where a common vacuum level puts them."}, "search": ["the learned potential PET-MAD, with D3's dispersion, relaxed 32 placings, and has a work of separation of 1.55 J/m² for this one", "GaP ends, before relaxing and in one cell of its face, in GaP, GaP at 1.9 Å", "Ni₃P ends, before relaxing and in one cell of its face, in Ni₂, NiP at 0.4 Å, P at 1.0 Å, Ni at 1.3 Å"], "other_endings": [], "bonding": "shortest distance across 2.16 Å (Ni–P, the film's atom first); contacts within 1.17 times their covalent radii and 0.7 Å of both atoms' shortest: Ni–P 9.6 per nm² at 2.16–2.60 Å, Ni–Ga 8.4 per nm² at 2.32–2.81 Å", "structure": {"cell_A": [[3.843, 5.434, 0.0], [-11.528, 5.434, 0.0], [0.0, 0.0, 43.2]], "symbols": "Ga P Ga P Ga P Ga P Ga P Ga P Ga P Ga P Ga P Ga P Ga P Ga P Ga P Ga P Ga P Ga P Ga P Ga P Ga P Ga P Ga P Ga P Ga P Ga P Ga P Ga P Ga P Ga P Ga P Ga P Ga P Ga P Ga P Ga P Ga P Ga P Ga P Ga P Ga P Ga P Ni Ni P Ni P Ni Ni Ni Ni Ni Ni P Ni P Ni Ni Ni Ni P Ni P Ni Ni Ni Ni Ni Ni P Ni P Ni Ni Ni Ni P Ni P Ni Ni Ni Ni Ni Ni P Ni P Ni Ni Ni Ni P Ni P Ni Ni Ni Ni Ni Ni P Ni P Ni Ni Ni Ni P Ni P Ni Ni Ni Ni Ni Ni P Ni P Ni Ni Ni Ni P Ni P Ni Ni Ni Ni Ni Ni P Ni P Ni Ni", "substrate_atoms": 80, "positions_from_the_learned_potential_A": [[-5.77, 7.77, 7.17], [-7.69, 6.64, 6.57], [-7.69, 5.44, 8.62], [-5.77, 9.51, 8.71], [-5.76, 8.14, 10.64], [-7.69, 6.77, 10.6], [-7.69, 5.43, 12.53], [-5.76, 9.51, 12.53], [-5.76, 8.15, 14.46], [-7.69, 6.79, 14.46], [-7.69, 5.43, 16.38], [-5.76, 9.51, 16.38], [-5.76, 8.15, 18.3], [-7.69, 6.79, 18.3], [-7.69, 5.4, 20.19], [-5.8, 9.51, 20.25], [-5.76, 8.1, 22.16], [-7.71, 6.77, 22.1], [-7.8, 5.41, 23.97], [-5.66, 9.14, 24.3], [-1.93, 7.77, 7.17], [-3.85, 6.64, 6.57], [-3.84, 5.44, 8.62], [-5.77, 4.08, 8.71], [-1.92, 8.14, 10.64], [-3.84, 6.77, 10.6], [-3.84, 5.43, 12.53], [-5.76, 4.08, 12.53], [-5.76, 2.72, 14.46], [-3.84, 6.79, 14.46], [-3.84, 5.43, 16.38], [-5.76, 4.08, 16.38], [-5.76, 2.72, 18.3], [-3.84, 6.79, 18.3], [-3.82, 5.42, 20.2], [-5.75, 4.08, 20.21], [-5.77, 2.73, 22.14], [-3.83, 6.82, 22.06], [-3.99, 5.66, 24.1], [-5.72, 4.07, 24.05], [-9.61, 7.77, 7.17], [-0.01, 1.2, 6.57], [-0.0, 0.0, 8.62], [1.92, 4.08, 8.71], [-9.61, 8.14, 10.64], [-0.0, 1.34, 10.6], [0.0, 0.0, 12.53], [1.92, 4.08, 12.53], [1.92, 2.72, 14.46], [0.0, 1.36, 14.46], [0.0, 0.0, 16.38], [1.92, 4.08, 16.38], [1.92, 2.72, 18.3], [-0.0, 1.36, 18.3], [3.81, 5.43, 20.21], [1.9, 4.06, 20.21], [-9.67, 8.05, 22.05], [-0.03, 1.27, 22.19], [-7.67, 10.59, 24.0], [1.86, 3.9, 23.99], [-1.93, 2.34, 7.17], [-0.01, 6.64, 6.57], [-0.0, 5.44, 8.62], [-1.92, 4.08, 8.71], [-1.92, 2.7, 10.64], [-0.0, 6.77, 10.6], [0.0, 5.43, 12.53], [-1.92, 4.08, 12.53], [-1.92, 2.72, 14.46], [-0.0, 6.79, 14.46], [0.0, 5.43, 16.38], [-1.92, 4.08, 16.38], [-1.92, 2.72, 18.3], [-0.0, 6.79, 18.3], [0.02, 5.46, 20.2], [-1.88, 4.08, 20.23], [-1.87, 2.79, 22.21], [0.05, 6.9, 22.07], [0.09, 5.42, 23.81], [-2.01, 4.35, 24.03], [-5.77, 5.3, 36.63], [-3.22, 5.86, 36.58], [-4.0, 3.87, 36.47], [-2.0, 8.1, 36.37], [-7.54, 4.15, 36.08], [-4.52, 7.57, 35.63], [-6.67, 6.2, 34.61], [-4.39, 5.14, 34.53], [-2.39, 6.51, 34.25], [-6.54, 3.59, 34.13], [-4.8, 7.45, 33.22], [-4.51, 3.75, 32.9], [-6.09, 5.34, 32.35], [-7.87, 3.87, 32.37], [-3.64, 5.62, 32.04], [-2.24, 7.8, 31.98], [-4.4, 3.6, 30.65], [-4.41, 7.8, 30.64], [-5.19, 5.76, 30.28], [-7.19, 4.59, 30.29], [-2.39, 7.99, 29.72], [-3.22, 5.89, 29.39], [-5.42, 4.38, 28.49], [-5.67, 6.96, 28.46], [-3.74, 8.33, 28.05], [-1.39, 7.19, 27.98], [-3.67, 5.54, 26.96], [-5.85, 5.68, 26.72], [-4.85, 3.21, 25.97], [-2.77, 7.39, 26.27], [-4.84, 7.37, 25.67], [-7.14, 4.12, 25.87], [-3.21, 1.68, 36.63], [-0.66, 2.23, 36.58], [2.4, 5.68, 36.47], [0.57, 4.48, 36.37], [-1.13, 5.97, 36.08], [-1.95, 3.94, 35.63], [-4.11, 2.58, 34.61], [-1.83, 1.52, 34.53], [0.17, 2.89, 34.25], [-0.13, 5.4, 34.13], [-2.24, 3.83, 33.22], [1.9, 5.56, 32.9], [-3.53, 1.72, 32.35], [-1.46, 5.69, 32.37], [-1.08, 2.0, 32.04], [0.32, 4.18, 31.98], [2.04, 5.41, 30.69], [-1.88, 4.18, 30.68], [-2.65, 2.15, 30.29], [-0.82, 6.42, 30.31], [0.2, 4.38, 29.8], [-0.61, 2.29, 29.52], [0.99, 6.18, 28.56], [-3.18, 3.27, 28.39], [-1.23, 4.7, 28.21], [1.25, 3.67, 28.07], [-1.08, 1.96, 27.2], [-3.24, 1.81, 26.63], [1.47, 5.25, 26.06], [-0.23, 3.81, 26.48], [-2.34, 3.71, 26.05], [-1.03, 5.88, 25.91], [-8.33, 8.92, 36.63], [-5.78, 9.48, 36.58], [-6.57, 7.49, 36.47], [-8.4, 6.29, 36.37], [1.43, 2.34, 36.08], [-10.92, 5.75, 35.63], [2.3, 4.39, 34.61], [-6.95, 8.76, 34.53], [-8.8, 4.7, 34.25], [-9.1, 7.21, 34.13], [-11.21, 5.64, 33.22], [-7.07, 7.38, 32.9], [-8.66, 8.96, 32.35], [1.1, 2.06, 32.37], [-6.2, 9.25, 32.04], [-8.65, 5.99, 31.98], [-6.93, 7.2, 30.68], [-10.79, 5.97, 30.68], [-7.72, 9.37, 30.32], [1.81, 2.77, 30.33], [-8.75, 6.14, 29.76], [-5.77, 9.51, 29.3], [-7.9, 8.01, 28.55], [3.3, 5.16, 28.54], [-10.16, 6.69, 28.22], [-7.84, 5.4, 27.91], [-5.96, 9.29, 26.66], [-8.25, 9.23, 26.79], [-7.44, 7.12, 26.06], [-9.25, 6.0, 26.37], [0.17, 0.32, 26.24], [1.61, 2.65, 25.83]], "relaxed_positions_A": [[-5.77, 7.77, 7.17], [-7.69, 6.64, 6.57], [-7.69, 5.44, 8.62], [-5.77, 9.51, 8.71], [-5.76, 8.14, 10.64], [-7.69, 6.77, 10.6], [-7.69, 5.43, 12.53], [-5.76, 9.51, 12.53], [-5.76, 8.15, 14.46], [-7.69, 6.79, 14.46], [-7.69, 5.43, 16.38], [-5.76, 9.51, 16.38], [-5.76, 8.15, 18.3], [-7.69, 6.79, 18.3], [-7.68, 5.4, 20.19], [-5.79, 9.52, 20.23], [-5.74, 8.13, 22.14], [-7.69, 6.79, 22.1], [-7.78, 5.42, 23.95], [-5.65, 9.12, 24.28], [-1.93, 7.77, 7.17], [-3.85, 6.64, 6.57], [-3.84, 5.44, 8.62], [-5.77, 4.08, 8.71], [-1.92, 8.14, 10.64], [-3.84, 6.77, 10.6], [-3.84, 5.43, 12.53], [-5.76, 4.08, 12.53], [-5.76, 2.72, 14.46], [-3.84, 6.79, 14.46], [-3.84, 5.43, 16.38], [-5.76, 4.08, 16.38], [-5.76, 2.72, 18.3], [-3.84, 6.79, 18.3], [-3.81, 5.41, 20.2], [-5.75, 4.08, 20.21], [-5.77, 2.74, 22.16], [-3.83, 6.83, 22.05], [-4.03, 5.7, 24.11], [-5.73, 4.08, 24.07], [-9.61, 7.77, 7.17], [-0.01, 1.2, 6.57], [-0.0, 0.0, 8.62], [1.92, 4.08, 8.71], [-9.61, 8.14, 10.64], [-0.0, 1.34, 10.6], [0.0, 0.0, 12.53], [1.92, 4.08, 12.53], [1.92, 2.72, 14.46], [0.0, 1.36, 14.46], [0.0, 0.0, 16.38], [1.92, 4.08, 16.38], [1.92, 2.72, 18.3], [0.0, 1.36, 18.3], [3.82, 5.44, 20.23], [1.91, 4.07, 20.22], [-9.65, 8.06, 22.07], [-0.03, 1.29, 22.22], [-7.61, 10.59, 24.03], [1.87, 3.93, 24.01], [-1.93, 2.34, 7.17], [-0.01, 6.64, 6.57], [-0.0, 5.44, 8.62], [-1.92, 4.08, 8.71], [-1.92, 2.7, 10.64], [-0.0, 6.77, 10.6], [0.0, 5.43, 12.53], [-1.92, 4.08, 12.53], [-1.92, 2.72, 14.46], [0.0, 6.79, 14.46], [0.0, 5.43, 16.38], [-1.92, 4.08, 16.38], [-1.92, 2.72, 18.3], [0.0, 6.79, 18.3], [0.02, 5.46, 20.22], [-1.88, 4.08, 20.23], [-1.87, 2.8, 22.23], [0.05, 6.91, 22.09], [0.08, 5.43, 23.84], [-2.04, 4.39, 24.03], [-5.78, 5.3, 36.66], [-3.23, 5.85, 36.6], [-4.02, 3.86, 36.5], [-2.01, 8.1, 36.4], [-7.55, 4.15, 36.11], [-4.53, 7.56, 35.66], [-6.68, 6.2, 34.64], [-4.4, 5.13, 34.56], [-2.4, 6.51, 34.28], [-6.55, 3.59, 34.15], [-4.82, 7.45, 33.25], [-4.52, 3.75, 32.93], [-6.11, 5.34, 32.38], [-7.88, 3.87, 32.4], [-3.66, 5.62, 32.07], [-2.25, 7.8, 32.0], [-4.4, 3.59, 30.67], [-4.41, 7.8, 30.66], [-5.19, 5.75, 30.3], [-7.17, 4.57, 30.3], [-2.38, 7.96, 29.74], [-3.22, 5.86, 29.37], [-5.4, 4.39, 28.5], [-5.67, 6.96, 28.46], [-3.73, 8.34, 28.1], [-1.4, 7.16, 27.99], [-3.67, 5.47, 26.89], [-5.86, 5.64, 26.75], [-4.89, 3.19, 26.0], [-2.81, 7.39, 26.32], [-4.88, 7.37, 25.72], [-7.22, 4.13, 25.86], [-3.22, 1.67, 36.66], [-0.67, 2.23, 36.6], [2.39, 5.67, 36.5], [0.55, 4.48, 36.4], [-1.14, 5.96, 36.11], [-1.97, 3.94, 35.66], [-4.12, 2.58, 34.64], [-1.84, 1.51, 34.56], [0.16, 2.88, 34.28], [-0.15, 5.4, 34.15], [-2.25, 3.83, 33.25], [1.88, 5.56, 32.93], [-3.55, 1.71, 32.38], [-1.48, 5.68, 32.4], [-1.09, 2.0, 32.07], [0.31, 4.17, 32.0], [2.03, 5.41, 30.72], [-1.88, 4.17, 30.69], [-2.67, 2.15, 30.3], [-0.82, 6.4, 30.33], [0.2, 4.35, 29.81], [-0.63, 2.26, 29.54], [0.98, 6.17, 28.57], [-3.19, 3.27, 28.39], [-1.22, 4.67, 28.23], [1.26, 3.65, 28.07], [-1.1, 1.93, 27.24], [-3.26, 1.8, 26.63], [1.47, 5.24, 26.06], [-0.22, 3.78, 26.49], [-2.32, 3.67, 26.05], [-1.06, 5.88, 25.92], [-8.35, 8.92, 36.66], [-5.79, 9.48, 36.6], [-6.58, 7.48, 36.5], [-8.41, 6.29, 36.4], [1.42, 2.34, 36.11], [-10.93, 5.75, 35.66], [2.29, 4.39, 34.64], [-6.96, 8.76, 34.56], [-8.81, 4.7, 34.28], [-9.11, 7.21, 34.15], [-11.22, 5.64, 33.25], [-7.08, 7.37, 32.93], [-8.67, 8.96, 32.38], [1.09, 2.06, 32.4], [-6.22, 9.24, 32.07], [-8.66, 5.99, 32.0], [-6.92, 7.18, 30.7], [-10.79, 5.97, 30.69], [-7.73, 9.37, 30.35], [1.81, 2.77, 30.35], [-8.74, 6.12, 29.78], [-5.77, 9.48, 29.33], [-7.89, 8.01, 28.58], [3.29, 5.15, 28.56], [-10.15, 6.69, 28.25], [-7.85, 5.37, 27.94], [-5.97, 9.27, 26.73], [-8.26, 9.2, 26.81], [-7.45, 7.08, 26.06], [-9.27, 5.98, 26.4], [0.15, 0.32, 26.28], [1.61, 2.63, 25.83]], "largest_force_eV_per_A": 0.017}, "run_times": ["structure search with the learned potential PET-MAD and D3 (176 atoms): 393 s on 16 vCPUs (AMD EPYC).", "r²SCAN+rVV10 potentials and edges of a bulk crystal in our DFT code (2 atoms): 3 s on 16 vCPUs (AMD EPYC).", "HSE06 band edges of a bulk crystal in our DFT code (2 atoms): 8 s on 16 vCPUs (Intel Xeon).", "r²SCAN+rVV10 relaxation of a slab in our DFT code, 3 runs (80 to 176 atoms): 49 to 794 s each on 16 vCPUs (AMD EPYC).", "r²SCAN+rVV10 single point of a slab in our DFT code (176 atoms): 326 s on 60 vCPUs (AMD EPYC).", "r²SCAN+rVV10 single point of a slab in our DFT code, 2 runs (80 to 96 atoms): 132 to 290 s each on 16 vCPUs (AMD EPYC)."]}